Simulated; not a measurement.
{"material": "Imma MgB₇(001) on R-3m Bi₂GeTe₄(0001)", "family": "junctions of semiconductors and insulators", "design": {"substrate": "Bi2GeTe4", "film": "MgB7", "fit": 1}, "method": "One abrupt interface between two stoichiometric slabs in vacuum, at 0 K, with the film strained to the substrate. Indices are on the axes of each space group's standard setting. Each crystal was relaxed beforehand in r²SCAN+rVV10 in VASP. The learned potential PET-MAD ranked its faces and endings, and with D3 chose the arrangement, and but for magnetic metals and some other magnets set the film's thinning and inner displacements and each slab's far face, which DFT holds as they are. r²SCAN+rVV10 in our DFT code (PAW, 480 eV, dipole correction) relaxed up to 6 Å on each side of the interface, and the same atoms of each slab alone, for up to three pairs of endings. The values are those of the pair with the highest work of separation less the cost of its two cuts, which is the potential's less what the bare slabs gain in DFT. Band edges are those of the unstrained bulk crystals in HSE06, plus any spin–orbit shift, lined up by the atoms' potentials in each slab's middle, and followed to the interface along any field there. The spin–orbit shifts of Bi₂GeTe₄ are HSE06's own, on that build. They're how far the whole zone's edges move, against the mean potential, when the coupling is turned on.", "check_against_measurements": {"summary": "The valence offsets were compared with published measurements on 103 pairs, whatever face was measured, and the conduction offsets on 40, many of them derived from measured gaps. They were 0.91 and 0.93 eV off (root mean square). Half of the valence offsets were within 0.38 eV, but 19 missed by over 1 eV, and the worst by 3.9 eV. Sorted afterwards, those with a face that is said to be made neutral by a partly filled plane, or with a warning of a field, did no better than predicting no change, and those with a gap of over 6 eV were about 1.2 eV off. The work and the dipole are unchecked. About a fifth of the library was added after this comparison: most of its magnets, ordered alloys and semimetals, every crystal of over 24 atoms, and those with Pr, Nd or a noble gas.", "properties": {"valence offset": {"bar": "missed, with a mean error in a change of 0.92 eV, against a bar of 0.35 and 1.76 for predicting no change", "least_change_taken_as_resolved": "0.95 eV"}, "conduction offset": {"bar": "missed, with a mean error in a change of 0.70 eV, against a bar of 0.35 and 1.42 for predicting no change", "least_change_taken_as_resolved": "0.95 eV"}}}, "known_limit": "Our DFT code often warns that a k-mesh, which is shifted off Γ, lacks the crystal's symmetry. For 107 bulk crystals with that warning, the HSE06 gaps were within 0.1 eV of VASP's. Its effect on the slabs is untested.", "warnings": ["Only those faces of MgB₇ that have small cells were tried, so it may have one of lower energy.", "Nothing tests how far the two crystals would react in time, or whether this interface could be grown. Other faces, endings or oxygen contents can give very different values."], "caution": "Some of these results are doubtful; see the notes after them.", "substrate": {"formula": "Bi2GeTe4", "space_group": "R-3m", "lattice_lengths_A": [4.333, 4.333, 42.277], "face": "(0001)", "cells_in_the_ending": 1, "outer_planes_before_relaxing": "Te, Bi at 1.7 Å", "on_the_relaxed_bare_face": "each element's outermost atom lies at a depth of 0.0 Å for Te, 1.7 Å for Bi and 5.5 Å for Ge", "hse06_gap_eV": 0.11, "r2scan_rvv10_gap_without_spin_orbit_coupling_eV": 0.88, "spin_orbit_coupling_included": true, "bare_ionisation_energy_eV": 5.12, "bare_electron_affinity_eV": 5.01}, "film": {"formula": "MgB7", "space_group": "Imma", "lattice_lengths_A": [5.954, 10.416, 8.092], "face": "(001)", "cells_in_the_ending": 1, "outer_planes_before_relaxing": "Mg, B₆ at 0.7 Å, MgB₂ at 1.0 Å, B₆ at 1.7 Å (the cut goes through a plane of Mg₂, and leaves it partly filled, with Mg)", "on_the_relaxed_bare_face": "each element's outermost atom lies at a depth of 0.0 Å for Mg and 0.9 Å for B", "note": "The lattice lengths are the unstrained crystal's, and the bare levels the strained film's.", "hse06_gap_eV": 2.15, "r2scan_rvv10_gap_without_spin_orbit_coupling_eV": 1.67, "spin_orbit_coupling_included": false, "bare_ionisation_energy_eV": 4.89, "bare_electron_affinity_eV": 2.74}, "fit": "2 cells of MgB₇(001) on 7 of Bi₂GeTe₄(0001), with [110] along [41-50], in 113.8 Å² and 354 atoms; the film is strained by −3.8% and −4.7% in the plane and +1.5% along its normal", "values": {"valence_offset_eV": -0.27, "conduction_offset_eV": 1.77, "work_of_separation_J_per_m2": 1.41, "shortest_distance_across_A": 2.22, "interface_dipole_eV": -0.49, "alignment": "straddling (type I), with the lower conduction edge in Bi₂GeTe₄ and the higher valence edge in Bi₂GeTe₄"}, "standard_errors": {}, "definitions": {"valence_offset_eV": "The film's valence edge less the substrate's.", "conduction_offset_eV": "The film's conduction edge less the substrate's.", "work_of_separation_J_per_m2": "The energy to part the interface into two relaxed slabs, with the film still strained.", "shortest_distance_across_A": "The shortest distance between an atom of the substrate and one of the film.", "interface_dipole_eV": "How far joining raises the film's levels against the substrate's, from where a common vacuum level puts them."}, "search": ["the learned potential PET-MAD, with D3's dispersion, relaxed 32 placings, and has a work of separation of 1.54 J/m² for this one", "Bi₂GeTe₄ ends, before relaxing and in one cell of its face, in Te, Bi at 1.7 Å", "MgB₇ ends, before relaxing and in one cell of its face, in Mg, B₆ at 0.7 Å, MgB₂ at 1.0 Å, B₆ at 1.7 Å (the cut goes through a plane of Mg₂, and leaves it partly filled, with Mg)"], "other_endings": [], "bonding": "shortest distance across 2.22 Å (B–Te, the film's atom first); contacts within 1.17 times their covalent radii and 0.7 Å of both atoms' shortest: B–Te 10.5 per nm² at 2.22–2.48 Å, Mg–Te 6.2 per nm² at 2.75–2.91 Å, Mg–Bi 1.8 per nm² at 3.23–3.37 Å", "structure": {"cell_A": [[-2.166, 11.256, 0.0], [-8.665, -7.504, 0.0], [0.0, 0.0, 57.6]], "symbols": "Te Bi Te Ge Te Bi Te Te Bi Te Ge Te Bi Te Te Bi Te Ge Te Bi Te Te Bi Te Ge Te Bi Te Te Bi Te Ge Te Bi Te Te Bi Te Ge Te Bi Te Te Bi Te Ge Te Bi Te Te Bi Te Ge Te Bi Te Te Bi Te Ge Te Bi Te Te Bi Te Ge Te Bi Te Te Bi Te Ge Te Bi Te Te Bi Te Ge Te Bi Te Te Bi Te Ge Te Bi Te Te Bi Te Ge Te Bi Te Mg B B B B B B Mg B B B B B B B B B B B B B B B B Mg B B B B B B Mg Mg B B B B B B Mg B B B B B B B B B B B B B B B B Mg B B B B B B Mg Mg B B B B B B Mg B B B B B B B B B B B B B B B B Mg B B B B B B Mg Mg B B B B B B Mg B B B B B B B B B B B B B B B B Mg B B B B B B Mg Mg B B B B B B Mg B B B B B B B B B B B B B B B B Mg B B B B B B Mg Mg B B B B B B Mg B B B B B B B B B B B B B B B B Mg B B B B B B Mg Mg B B B B B B Mg B B B B B B B B B B B B B B B B Mg B B B B B B Mg Mg B B B B B B Mg B B B B B B B B B B B B B B B B Mg B B B B B B Mg", "substrate_atoms": 98, "positions_from_the_learned_potential_A": [[-4.33, -2.5, 6.9], [-8.66, 0.0, 8.65], [-6.5, -1.25, 10.75], [-4.33, -2.5, 12.39], [-8.67, -0.0, 14.04], [-6.5, -1.25, 16.13], [-4.33, -2.5, 17.88], [-4.33, -0.0, 21.0], [-6.5, -1.25, 22.74], [-4.33, -2.5, 24.84], [-6.5, -3.75, 26.48], [-6.59, -1.18, 28.06], [-4.8, -2.78, 30.28], [-7.06, 5.8, 33.38], [-6.5, 1.25, 6.9], [-10.83, 3.75, 8.65], [-8.66, 2.5, 10.75], [-6.5, 1.25, 12.39], [-10.83, 3.75, 14.04], [-8.67, 2.5, 16.13], [-6.5, 1.25, 17.88], [-6.5, 3.75, 21.0], [-8.67, 2.5, 22.74], [-6.5, 1.25, 24.84], [-8.67, -0.0, 26.48], [-8.73, 2.53, 28.06], [-6.34, 1.53, 30.9], [-8.0, -0.12, 32.73], [-2.16, 1.25, 6.9], [-6.49, 3.75, 8.65], [-4.33, 2.5, 10.75], [-2.17, 1.25, 12.39], [-6.5, 3.75, 14.04], [-4.33, 2.5, 16.13], [-2.17, 1.25, 17.88], [-2.17, 3.75, 21.0], [-4.33, 2.5, 22.74], [-2.17, 1.25, 24.84], [-4.33, -0.0, 26.48], [-4.3, 2.5, 28.24], [-2.21, 1.21, 29.82], [-4.47, -1.24, 33.2], [-4.33, 5.0, 6.9], [-6.49, -3.75, 8.65], [-6.5, 6.26, 10.75], [-4.33, 5.0, 12.39], [-6.5, -3.75, 14.04], [-6.5, 6.25, 16.13], [-4.33, 5.0, 17.88], [-4.33, 7.5, 21.0], [-6.5, 6.25, 22.74], [-4.33, 5.0, 24.84], [-6.5, 3.75, 26.48], [-6.45, 6.31, 28.21], [-4.83, 6.28, 30.82], [-4.59, 2.76, 33.19], [-8.66, 5.0, 6.9], [-2.16, 3.75, 8.65], [-8.66, -5.0, 10.75], [-8.67, 5.0, 12.39], [-2.17, 3.75, 14.04], [-8.67, -5.0, 16.13], [-8.67, 5.0, 17.88], [-6.5, -3.75, 21.0], [-8.67, -5.0, 22.74], [-8.67, 5.0, 24.84], [0.0, 0.0, 26.48], [-8.57, -5.07, 28.25], [-8.22, 3.9, 30.69], [-10.37, 2.92, 32.64], [-8.66, -2.5, 6.9], [-4.33, 7.51, 8.65], [-2.16, 6.26, 10.75], [-8.67, -2.5, 12.39], [-4.33, 7.5, 14.04], [-2.17, 6.25, 16.13], [-8.67, -2.5, 17.88], [-8.67, -0.0, 21.0], [-2.17, 6.25, 22.74], [-8.67, -2.5, 24.84], [-2.17, 3.75, 26.48], [-2.07, 6.25, 28.03], [-7.95, -2.79, 30.13], [-9.0, -4.8, 33.17], [-2.16, 8.76, 6.9], [-4.33, 0.0, 8.65], [-2.16, -1.25, 10.75], [-2.17, 8.76, 12.39], [-4.33, -0.0, 14.04], [-2.17, -1.25, 16.13], [-2.17, 8.76, 17.88], [-0.0, -0.0, 21.0], [-2.17, -1.25, 22.74], [-2.17, 8.76, 24.84], [-4.33, 7.5, 26.48], [-2.14, -1.28, 28.17], [-2.68, 8.25, 30.06], [-2.73, 7.07, 33.41], [-7.77, -3.9, 50.7], [-7.97, -1.79, 49.91], [-5.71, -4.41, 49.91], [-3.94, 3.59, 49.71], [-7.58, 5.2, 49.71], [-5.23, 2.49, 49.71], [-6.31, 6.32, 49.71], [-7.91, 2.52, 49.7], [-4.17, -1.85, 49.34], [-0.89, 3.12, 49.34], [-9.08, -2.8, 48.97], [-4.64, -3.41, 48.97], [-6.83, -0.87, 48.97], [-6.87, -5.36, 48.96], [-5.23, 3.78, 48.57], [-6.3, 5.02, 48.57], [-7.38, -2.49, 48.38], [-6.31, -3.72, 48.38], [-3.53, 4.06, 48.11], [-7.99, 4.73, 48.1], [-5.75, 2.15, 48.1], [-5.78, 6.65, 48.11], [-4.26, 7.03, 47.53], [-2.94, 5.51, 47.53], [-9.03, -4.99, 47.19], [-8.7, -2.35, 47.2], [-5.0, -3.86, 47.21], [-7.33, -1.17, 47.21], [-6.37, -5.05, 47.2], [-4.65, 3.11, 47.03], [-6.88, 5.69, 47.03], [-4.69, 5.33, 46.45], [-6.84, 3.46, 46.45], [-4.69, 7.54, 45.84], [-2.51, 5.01, 45.84], [-7.15, -5.74, 45.72], [-6.55, -0.47, 45.72], [-4.2, -3.19, 45.72], [-9.5, -3.02, 45.72], [-6.85, -3.11, 45.49], [-5.1, 3.63, 45.35], [-6.44, 5.16, 45.35], [-5.79, 6.62, 44.77], [-5.74, 2.17, 44.77], [-7.96, 4.74, 44.77], [-3.57, 4.05, 44.77], [-4.14, -1.85, 44.56], [-5.23, -0.6, 44.56], [-4.14, 6.9, 44.23], [-3.06, 5.65, 44.23], [-6.82, -5.33, 44.02], [-6.88, -0.89, 44.02], [-4.65, -3.46, 44.02], [-9.05, -2.76, 44.02], [-7.52, -2.34, 43.44], [-6.18, -3.88, 43.44], [-5.77, 4.39, 43.3], [-5.47, 7.03, 43.07], [-6.06, 1.76, 43.07], [-8.42, 4.47, 43.07], [-3.11, 4.32, 43.07], [-3.59, -2.5, 42.95], [-1.45, 3.79, 42.94], [-7.93, -4.05, 42.34], [-5.76, -2.17, 42.35], [-7.94, -1.84, 41.74], [-5.75, -4.38, 41.73], [-3.9, 3.63, 41.61], [-7.64, 5.16, 41.61], [-5.27, 2.44, 41.61], [-6.26, 6.35, 41.61], [-7.93, 2.52, 41.38], [-4.01, -2.0, 41.25], [-5.35, -0.47, 41.25], [-9.04, -2.76, 40.66], [-4.66, -3.45, 40.66], [-6.88, -0.88, 40.66], [-6.82, -5.33, 40.66], [-5.23, 3.78, 40.45], [-6.31, 5.02, 40.45], [-7.39, -2.48, 40.12], [-6.31, -3.73, 40.12], [-3.57, 4.05, 39.91], [-7.96, 4.74, 39.91], [-5.73, 2.17, 39.92], [-5.8, 6.62, 39.91], [-4.27, 7.04, 39.33], [-2.93, 5.5, 39.33], [-4.68, -1.24, 39.17], [-8.73, -2.32, 38.96], [-4.98, -3.86, 38.99], [-7.34, -1.13, 38.96], [-6.36, -5.07, 38.99], [-4.68, 3.13, 38.87], [-6.87, 5.66, 38.87], [-4.69, 5.32, 38.26], [-6.86, 3.45, 38.23], [-4.71, 7.52, 37.66], [-2.51, 5.0, 37.67], [-7.16, -5.73, 37.55], [-6.55, -0.46, 37.48], [-4.19, -3.17, 37.56], [-9.53, -2.97, 37.48], [-6.89, -3.09, 37.55], [-5.08, 3.58, 37.21], [-6.47, 5.18, 37.2], [-5.91, 6.64, 36.65], [-5.66, 2.15, 36.55], [-7.98, 4.82, 36.59], [-3.56, 3.95, 36.64], [-8.5, -5.53, 36.43], [-5.15, -0.63, 36.43], [-4.28, 6.79, 36.09], [-3.18, 5.54, 36.1], [-6.86, -5.15, 35.91], [-6.79, -0.92, 35.75], [-4.76, -3.38, 35.89], [-9.07, -2.68, 35.72], [-7.44, -2.42, 35.38], [-6.37, -3.61, 35.47], [-5.54, 4.46, 35.26], [-5.71, 7.05, 34.99], [-5.78, 1.65, 34.87], [-8.46, 4.78, 34.93], [-3.14, 4.12, 34.98], [-3.64, -2.49, 34.82], [-1.45, 3.75, 34.79], [-6.78, -2.92, 33.17], [-3.44, -0.15, 50.7], [-3.64, 1.96, 49.91], [-1.38, -0.66, 49.91], [-8.27, -0.16, 49.71], [-3.25, 8.95, 49.71], [-9.56, -1.26, 49.71], [-1.98, 10.07, 49.71], [-3.58, 6.28, 49.7], [-8.51, -5.6, 49.34], [-5.22, -0.63, 49.34], [-4.75, 0.96, 48.97], [-0.3, 0.34, 48.97], [-2.5, 2.88, 48.97], [-2.53, -1.61, 48.96], [-9.56, 0.03, 48.57], [-1.97, 8.77, 48.57], [-3.05, 1.27, 48.38], [-1.98, 0.03, 48.38], [-7.87, 0.31, 48.11], [-3.66, 8.49, 48.1], [-1.42, 5.9, 48.1], [-10.11, 2.9, 48.11], [-8.59, 3.28, 47.53], [-7.27, 1.76, 47.53], [-4.7, -1.24, 47.19], [-4.37, 1.4, 47.2], [-0.67, -0.11, 47.21], [-3.0, 2.59, 47.21], [-2.04, -1.3, 47.2], [-8.98, -0.65, 47.03], [-2.55, 9.44, 47.03], [-9.02, 1.58, 46.45], [-2.51, 7.21, 46.45], [-9.02, 3.78, 45.84], [-6.84, 1.26, 45.84], [-2.81, -1.99, 45.72], [-2.22, 3.28, 45.72], [-8.53, -6.94, 45.72], [-5.17, 0.73, 45.72], [-2.51, 0.64, 45.49], [-9.43, -0.12, 45.35], [-2.1, 8.91, 45.35], [-10.12, 2.86, 44.77], [-1.41, 5.93, 44.77], [-3.63, 8.5, 44.77], [-7.9, 0.3, 44.77], [-8.48, -5.61, 44.56], [-0.89, 3.15, 44.56], [-8.47, 3.15, 44.23], [-7.39, 1.9, 44.23], [-2.49, -1.58, 44.02], [-2.54, 2.87, 44.02], [-0.32, 0.3, 44.02], [-4.72, 0.99, 44.02], [-3.19, 1.41, 43.44], [-1.84, -0.13, 43.44], [-10.1, 0.64, 43.3], [-9.8, 3.28, 43.07], [-1.73, 5.51, 43.07], [-4.09, 8.23, 43.07], [-7.44, 0.57, 43.07], [-7.92, -6.25, 42.95], [-5.78, 0.04, 42.94], [-3.6, -0.29, 42.34], [-1.43, 1.58, 42.35], [-3.61, 1.91, 41.74], [-1.42, -0.62, 41.73], [-8.23, -0.12, 41.61], [-3.3, 8.91, 41.61], [-9.61, -1.31, 41.61], [-10.59, 2.6, 41.61], [-3.6, 6.27, 41.38], [-8.35, -5.75, 41.25], [-1.02, 3.29, 41.25], [-4.71, 0.99, 40.66], [-0.33, 0.3, 40.66], [-2.55, 2.87, 40.66], [-2.48, -1.58, 40.66], [-9.56, 0.02, 40.45], [-1.98, 8.78, 40.45], [-3.06, 1.27, 40.12], [-1.98, 0.02, 40.12], [-7.91, 0.3, 39.91], [-3.63, 8.49, 39.91], [-1.4, 5.92, 39.92], [-10.13, 2.87, 39.91], [-8.6, 3.29, 39.33], [-7.26, 1.75, 39.33], [-9.03, -4.98, 39.17], [-4.39, 1.4, 38.99], [-0.63, -0.13, 38.96], [-2.99, 2.61, 38.99], [-2.01, -1.33, 38.96], [-9.0, -0.6, 38.82], [-2.51, 9.42, 38.82], [-9.01, 1.59, 38.19], [-2.5, 7.23, 38.21], [-9.03, 3.79, 37.58], [-6.83, 1.26, 37.57], [-2.76, -2.02, 37.49], [-2.2, 3.29, 37.55], [-8.53, -6.94, 37.48], [-5.15, 0.73, 37.54], [-2.5, 0.61, 37.53], [-9.44, -0.11, 37.02], [-2.09, 8.91, 37.02], [-10.12, 2.92, 36.44], [-1.47, 5.93, 36.53], [-3.64, 8.43, 36.52], [-7.85, 0.3, 36.45], [-4.09, -1.85, 36.4], [-0.89, 3.2, 36.39], [-8.42, 3.25, 35.88], [-7.29, 1.94, 35.87], [-2.42, -1.61, 35.72], [-2.51, 2.77, 35.85], [-0.34, 0.39, 35.73], [-4.55, 0.93, 35.89], [-2.96, 1.2, 35.44], [-1.92, -0.04, 35.36], [-9.65, 1.06, 34.96], [-9.77, 3.6, 34.76], [-1.96, 5.43, 34.9], [-4.23, 8.02, 34.89], [-7.15, 0.51, 34.76], [-7.98, -5.97, 34.85], [-5.53, -0.08, 34.86], [-2.33, 0.7, 33.14]], "relaxed_positions_A": [[-4.33, -2.5, 6.9], [-8.66, 0.0, 8.65], [-6.5, -1.25, 10.75], [-4.33, -2.5, 12.39], [-8.67, 0.0, 14.04], [-6.5, -1.25, 16.13], [-4.33, -2.5, 17.88], [-4.33, 0.0, 21.0], [-6.5, -1.25, 22.74], [-4.33, -2.5, 24.84], [-6.5, -3.75, 26.48], [-6.52, -1.2, 28.0], [-4.74, -2.86, 30.27], [-7.11, 5.82, 33.36], [-6.5, 1.25, 6.9], [-10.83, 3.75, 8.65], [-8.66, 2.5, 10.75], [-6.5, 1.25, 12.39], [-10.83, 3.75, 14.04], [-8.67, 2.5, 16.13], [-6.5, 1.25, 17.88], [-6.5, 3.75, 21.0], [-8.67, 2.5, 22.74], [-6.5, 1.25, 24.84], [-8.67, 0.0, 26.48], [-8.75, 2.54, 27.99], [-6.35, 1.39, 30.81], [-8.03, -0.08, 32.72], [-2.16, 1.25, 6.9], [-6.49, 3.75, 8.65], [-4.33, 2.5, 10.75], [-2.17, 1.25, 12.39], [-6.5, 3.75, 14.04], [-4.33, 2.5, 16.13], [-2.17, 1.25, 17.88], [-2.17, 3.75, 21.0], [-4.33, 2.5, 22.74], [-2.17, 1.25, 24.84], [-4.33, 0.0, 26.48], [-4.33, 2.47, 28.2], [-2.36, 1.12, 29.93], [-4.52, -1.23, 33.17], [-4.33, 5.0, 6.9], [-6.49, -3.75, 8.65], [-6.5, 6.26, 10.75], [-4.33, 5.0, 12.39], [-6.5, -3.75, 14.04], [-6.5, 6.25, 16.13], [-4.33, 5.0, 17.88], [-4.33, 7.5, 21.0], [-6.5, 6.25, 22.74], [-4.33, 5.0, 24.84], [-6.5, 3.75, 26.48], [-6.45, 6.28, 28.09], [-5.01, 5.99, 30.74], [-4.55, 2.98, 33.3], [-8.66, 5.0, 6.9], [-2.16, 3.75, 8.65], [-8.66, -5.0, 10.75], [-8.67, 5.0, 12.39], [-2.17, 3.75, 14.04], [-8.67, -5.0, 16.13], [-8.67, 5.0, 17.88], [-6.5, -3.75, 21.0], [-8.67, -5.0, 22.74], [-8.67, 5.0, 24.84], [0.0, 0.0, 26.48], [-8.54, -4.96, 28.19], [-8.15, 3.79, 30.74], [-10.34, 2.87, 32.65], [-8.66, -2.5, 6.9], [-4.33, 7.51, 8.65], [-2.16, 6.26, 10.75], [-8.67, -2.5, 12.39], [-4.33, 7.5, 14.04], [-2.17, 6.25, 16.13], [-8.67, -2.5, 17.88], [-8.67, 0.0, 21.0], [-2.17, 6.25, 22.74], [-8.67, -2.5, 24.84], [-2.17, 3.75, 26.48], [-2.07, 6.24, 28.04], [-7.9, -2.77, 30.05], [-9.01, -4.83, 33.14], [-2.16, 8.76, 6.9], [-4.33, 0.0, 8.65], [-2.16, -1.25, 10.75], [-2.17, 8.76, 12.39], [-4.33, 0.0, 14.04], [-2.17, -1.25, 16.13], [-2.17, 8.76, 17.88], [0.0, 0.0, 21.0], [-2.17, -1.25, 22.74], [-2.17, 8.76, 24.84], [-4.33, 7.5, 26.48], [-2.1, -1.27, 28.22], [-2.83, 8.1, 30.12], [-2.74, 7.04, 33.38], [-7.78, -3.91, 50.7], [-7.98, -1.8, 49.92], [-5.72, -4.41, 49.91], [-3.95, 3.59, 49.71], [-7.59, 5.19, 49.72], [-5.24, 2.49, 49.72], [-6.32, 6.31, 49.71], [-7.92, 2.52, 49.7], [-4.18, -1.85, 49.35], [-0.9, 3.12, 49.35], [-9.09, -2.8, 48.97], [-4.65, -3.41, 48.97], [-6.84, -0.87, 48.97], [-6.88, -5.36, 48.97], [-5.24, 3.78, 48.57], [-6.31, 5.02, 48.57], [-7.39, -2.49, 48.39], [-6.32, -3.72, 48.39], [-3.54, 4.06, 48.11], [-8.0, 4.73, 48.11], [-5.76, 2.15, 48.1], [-5.79, 6.65, 48.11], [-4.27, 7.03, 47.54], [-2.95, 5.51, 47.53], [-9.04, -5.0, 47.2], [-8.71, -2.36, 47.21], [-5.01, -3.86, 47.21], [-7.34, -1.17, 47.21], [-6.38, -5.05, 47.21], [-4.66, 3.1, 47.03], [-6.89, 5.69, 47.03], [-4.7, 5.33, 46.45], [-6.85, 3.46, 46.45], [-4.7, 7.53, 45.84], [-2.52, 5.01, 45.84], [-7.16, -5.75, 45.73], [-6.56, -0.47, 45.72], [-4.21, -3.19, 45.73], [-9.51, -3.02, 45.73], [-6.86, -3.11, 45.49], [-5.11, 3.63, 45.36], [-6.44, 5.16, 45.36], [-5.8, 6.61, 44.78], [-5.75, 2.17, 44.77], [-7.97, 4.74, 44.77], [-3.58, 4.05, 44.77], [-4.15, -1.86, 44.56], [-5.24, -0.61, 44.56], [-4.15, 6.9, 44.23], [-3.07, 5.65, 44.24], [-6.83, -5.33, 44.02], [-6.89, -0.89, 44.02], [-4.66, -3.46, 44.03], [-9.06, -2.76, 44.03], [-7.53, -2.34, 43.44], [-6.19, -3.88, 43.44], [-5.78, 4.39, 43.3], [-5.48, 7.03, 43.07], [-6.07, 1.76, 43.08], [-8.43, 4.47, 43.08], [-3.12, 4.32, 43.07], [-3.6, -2.5, 42.95], [-1.46, 3.79, 42.95], [-7.94, -4.05, 42.35], [-5.77, -2.17, 42.35], [-7.95, -1.84, 41.74], [-5.76, -4.38, 41.74], [-3.91, 3.63, 41.62], [-7.65, 5.16, 41.62], [-5.28, 2.44, 41.62], [-6.27, 6.35, 41.62], [-7.94, 2.51, 41.38], [-4.02, -2.0, 41.25], [-5.36, -0.47, 41.25], [-9.05, -2.77, 40.67], [-4.67, -3.46, 40.67], [-6.89, -0.89, 40.67], [-6.83, -5.33, 40.67], [-5.24, 3.77, 40.46], [-6.32, 5.02, 40.45], [-7.4, -2.48, 40.13], [-6.32, -3.73, 40.13], [-3.58, 4.05, 39.92], [-7.97, 4.74, 39.92], [-5.74, 2.17, 39.92], [-5.81, 6.62, 39.92], [-4.28, 7.04, 39.33], [-2.94, 5.5, 39.33], [-4.69, -1.23, 39.18], [-8.74, -2.32, 38.97], [-4.99, -3.87, 39.0], [-7.36, -1.13, 38.97], [-6.37, -5.08, 39.0], [-4.69, 3.13, 38.88], [-6.87, 5.66, 38.88], [-4.69, 5.33, 38.23], [-6.87, 3.45, 38.22], [-4.72, 7.52, 37.65], [-2.53, 4.99, 37.65], [-7.17, -5.74, 37.55], [-6.55, -0.46, 37.48], [-4.21, -3.16, 37.55], [-9.53, -2.98, 37.49], [-6.9, -3.1, 37.57], [-5.06, 3.55, 37.23], [-6.51, 5.22, 37.23], [-5.91, 6.65, 36.65], [-5.67, 2.15, 36.57], [-7.99, 4.82, 36.59], [-3.56, 3.94, 36.64], [-8.5, -5.54, 36.42], [-5.17, -0.63, 36.43], [-4.28, 6.8, 36.07], [-3.18, 5.54, 36.08], [-6.87, -5.17, 35.89], [-6.8, -0.92, 35.75], [-4.78, -3.38, 35.87], [-9.07, -2.7, 35.72], [-7.44, -2.43, 35.44], [-6.38, -3.63, 35.5], [-5.66, 4.47, 35.32], [-5.7, 7.06, 34.99], [-5.8, 1.69, 34.89], [-8.47, 4.75, 34.92], [-3.14, 4.09, 34.97], [-3.66, -2.48, 34.8], [-1.44, 3.73, 34.8], [-6.87, -2.85, 33.25], [-3.45, -0.15, 50.7], [-3.65, 1.96, 49.92], [-1.39, -0.66, 49.91], [-8.28, -0.17, 49.71], [-3.26, 8.95, 49.72], [-9.57, -1.26, 49.72], [-1.99, 10.07, 49.71], [-3.59, 6.27, 49.7], [-8.52, -5.6, 49.35], [-5.23, -0.63, 49.35], [-4.76, 0.95, 48.97], [-0.31, 0.34, 48.97], [-2.51, 2.88, 48.97], [-2.54, -1.61, 48.97], [-9.57, 0.03, 48.57], [-1.98, 8.77, 48.57], [-3.06, 1.26, 48.39], [-1.99, 0.03, 48.39], [-7.88, 0.31, 48.11], [-3.67, 8.48, 48.11], [-1.43, 5.9, 48.1], [-10.12, 2.9, 48.11], [-8.6, 3.28, 47.54], [-7.28, 1.76, 47.53], [-4.71, -1.24, 47.2], [-4.38, 1.4, 47.21], [-0.68, -0.11, 47.21], [-3.01, 2.58, 47.21], [-2.05, -1.3, 47.21], [-8.99, -0.65, 47.03], [-2.56, 9.44, 47.03], [-9.03, 1.58, 46.45], [-2.52, 7.21, 46.45], [-9.03, 3.78, 45.84], [-6.85, 1.26, 45.84], [-2.82, -1.99, 45.73], [-2.23, 3.28, 45.72], [-8.54, -6.95, 45.73], [-5.18, 0.73, 45.73], [-2.52, 0.64, 45.49], [-9.44, -0.13, 45.36], [-2.11, 8.91, 45.36], [-10.13, 2.86, 44.78], [-1.42, 5.92, 44.77], [-3.64, 8.49, 44.77], [-7.91, 0.3, 44.77], [-8.49, -5.61, 44.56], [-0.9, 3.15, 44.56], [-8.48, 3.15, 44.23], [-7.4, 1.9, 44.24], [-2.5, -1.58, 44.02], [-2.55, 2.86, 44.02], [-0.33, 0.29, 44.03], [-4.73, 0.99, 44.03], [-3.2, 1.41, 43.44], [-1.85, -0.13, 43.44], [-10.11, 0.64, 43.3], [-9.81, 3.28, 43.07], [-1.74, 5.51, 43.08], [-4.1, 8.23, 43.08], [-7.45, 0.57, 43.07], [-7.93, -6.26, 42.95], [-5.79, 0.04, 42.95], [-3.61, -0.3, 42.35], [-1.44, 1.58, 42.35], [-3.62, 1.91, 41.74], [-1.43, -0.62, 41.74], [-8.24, -0.12, 41.62], [-3.31, 8.91, 41.62], [-9.62, -1.31, 41.62], [-10.6, 2.6, 41.62], [-3.61, 6.27, 41.38], [-8.36, -5.75, 41.25], [-1.03, 3.28, 41.25], [-4.72, 0.99, 40.67], [-0.34, 0.3, 40.67], [-2.56, 2.87, 40.67], [-2.49, -1.58, 40.67], [-9.57, 0.02, 40.46], [-1.99, 8.77, 40.45], [-3.07, 1.27, 40.13], [-1.99, 0.02, 40.13], [-7.92, 0.3, 39.92], [-3.64, 8.49, 39.92], [-1.41, 5.92, 39.92], [-10.14, 2.87, 39.92], [-8.61, 3.29, 39.33], [-7.27, 1.75, 39.33], [-9.04, -4.99, 39.18], [-4.4, 1.41, 38.99], [-0.64, -0.13, 38.96], [-3.01, 2.6, 39.0], [-2.02, -1.33, 38.96], [-9.01, -0.61, 38.83], [-2.52, 9.41, 38.83], [-9.02, 1.58, 38.19], [-2.53, 7.21, 38.19], [-9.04, 3.79, 37.58], [-6.84, 1.26, 37.57], [-2.78, -2.02, 37.48], [-2.2, 3.28, 37.54], [-8.54, -6.94, 37.47], [-5.17, 0.72, 37.54], [-2.51, 0.6, 37.53], [-9.43, -0.13, 37.05], [-2.11, 8.92, 37.05], [-10.14, 2.92, 36.46], [-1.48, 5.93, 36.52], [-3.65, 8.43, 36.51], [-7.85, 0.29, 36.47], [-4.1, -1.84, 36.39], [-0.88, 3.19, 36.39], [-8.43, 3.24, 35.89], [-7.3, 1.94, 35.88], [-2.44, -1.6, 35.7], [-2.49, 2.75, 35.86], [-0.35, 0.39, 35.72], [-4.56, 0.93, 35.87], [-2.97, 1.2, 35.47], [-1.93, -0.03, 35.37], [-9.69, 1.01, 35.02], [-9.78, 3.58, 34.77], [-1.95, 5.4, 34.89], [-4.24, 8.03, 34.88], [-7.17, 0.53, 34.78], [-7.99, -5.99, 34.84], [-5.56, -0.06, 34.85], [-2.38, 0.68, 33.13]], "largest_force_eV_per_A": 0.074}, "notes_on_the_results": {"warnings": ["Spin–orbit coupling may close or invert Bi₂GeTe₄'s gap, so its edges may be out by a few tenths of an eV.", "Alone, the slab of MgB₇ has states deep in its gap, as a face that isn't fully reconstructed does. Its bare levels, the dipole and the work may therefore be far from a real surface's, and so may the line-up where the crystals hardly bond.", "The joined cell has next to no gap in r²SCAN, so the offsets depend on how the states there are filled.", "The joined cell has rearranged, moving an atom of Te in Bi₂GeTe₄ by 2.7 Å and an atom of Mg in MgB₇ by 1.6 Å, and another search could end elsewhere.", "The crystals have begun to react or mix, and the values include that. These atoms have lost at least half of their shortest bonds to their own crystal, and are bonded to the other: 1 Bi of Bi₂GeTe₄ (from Te to Mg), 3 Te of Bi₂GeTe₄ (from Bi to B) and 2 Mg of MgB₇ (from B to Te).", "Alone, the slab of MgB₇ has rearranged, moving an atom of Mg by 2.9 Å. Its bare levels are that slab's, and the work is measured against it.", "The comparison with measurements had no search of the whole zone, and took every spin–orbit shift from r²SCAN, so it doesn't test how the edges of Bi₂GeTe₄ are found here."]}, "run_times": ["structure search with the learned potential PET-MAD and D3 (354 atoms): 1,603 s on 16 vCPUs (AMD EPYC).", "r²SCAN+rVV10 potentials and edges of a bulk crystal in our DFT code, 2 runs (7 to 32 atoms): 7 to 11 s each on 16 vCPUs (AMD EPYC, Intel Xeon).", "HSE06 band edges of a bulk crystal in our DFT code, 2 runs (7 to 32 atoms): 14 to 22 s each on 16 vCPUs (AMD EPYC, Intel Xeon).", "r²SCAN+rVV10 relaxation of a slab in our DFT code, 4 runs (98 to 354 atoms): 121 to 3,612 s each on 16 vCPUs (AMD EPYC, Intel Xeon).", "r²SCAN+rVV10 single point of a slab in our DFT code, 3 runs (98 to 354 atoms): 77 to 427 s each on 16 vCPUs (Intel Xeon).", "HSE06 band edges of Bi₂GeTe₄, at listed points and over the zone, in our DFT code (7 atoms): 21 s on 16 vCPUs (Intel Xeon).", "HSE06 band edges of Bi₂GeTe₄ over the zone, without and with spin–orbit coupling, each started from r²SCAN, in our DFT code (7 atoms): 93 s on 16 vCPUs (Intel Xeon).", "HSE06 band edges of MgB₇, at listed points and over the zone, in our DFT code (32 atoms): 12 s on 16 vCPUs (Intel Xeon)."]}